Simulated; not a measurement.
{"film": "amorphous In–Zn oxide (In:Zn = 1:1)", "defect": "an added H₂ molecule", "series": "H₂ molecules in amorphous In–Zn oxide (In:Zn = 1:1), from site to site", "method": "Plane-wave PAW DFT in our DFT code, at the one k-point (¼, ¼, ¼) and at the film's own fixed lattice. r²SCAN found the structures, with the middle of a smooth cutoff at 330 eV in the searches and then at 540 eV. HSE06, DD-PBE0 and HISS are single points at those structures, at 510 eV. DD-PBE0 has 1/ε∞ = 0.248 of exact exchange, by the film's calculated ε∞, and HISS is a double range-separated hybrid. An even number of electrons was relaxed without spin, and then tested for a lower magnetic state in r²SCAN, but in the hybrids only at saddles with a narrow gap. \"HSE06, relaxed\" is no single point, but has each structure converged again in HSE06. At each charge DFT relaxed starting structures about the site, and for a full shell that stayed there a learned potential proposed more. The lowest form at the site was taken, which needn't be the lowest in the cell. Where hops were searched, it then settled, step by step, into any lower minimum that it reaches with its electrons kept, either over less than 0.2 eV or, if that minimum is no hop away, by a way no higher than its lowest hop. Values are for the settled form unless they say otherwise. Only intact H₂ was searched, and a split pair may lie lower. Its turning is treated as a harmonic vibration, which is crude in a wide void. A hop moves an O or H by over 1.5 Å to another site, or changes what an H is bonded to. It keeps any trapped electrons at every minimum and saddle on its way, and in r²SCAN has a barrier back of at least 0.15 eV. Its barrier is r²SCAN's highest saddle over the start, with no zero-point energy or correction for images. Where it has several, those within 0.1 eV of that one were tested too, and some lower ones, as where its prefactor is large. Its rate adds the waiting time over any of them that lengthens the wait by a quarter or more in some method. An untested one may still be the slowest. A rate is along that one way, and counts no time in any minimum but the start. A hop's end may fall further. A single hop may be undone, so these aren't the activation energies of diffusion. Climbing-image nudged elastic bands (NEBs) ran towards the likeliest neighbouring minima. A saddle was sought at each hump, and any that converged was relaxed down both sides, until saddles, or NEBs with no hump, joined the two ends, or a few rounds had run. The lowest hops found are given, with each sort of end in turn. Rates are from harmonic transition-state theory with quantum modes and no thermal expansion, times Skodje and Truhlar's tunnelling factor for a parabolic barrier. A prefactor is one saddle's rate divided by exp(−barrier/kT), so it includes the zero-point energy, which the barrier leaves out. Every method's rate has r²SCAN's prefactor, in which any other mode within 15 cm⁻¹ of zero counts as 15. The modes are the whole cell's, at the lower cutoff. Structures and charges are r²SCAN's. In, Ga and Zn count as bonded to O within 2.65, 2.35 and 2.5 Å, and to H within 2.45, 2.2 and 2.25. A bond to O is broken or made if it passes that by 0.15 Å on both sides. Coordinates are in Å from the O, the vacant site, the H or the middle of two H.", "film's_making": "The film is modelled by 7 cubic, periodic and stoichiometric cells of 162 atoms, with no surface and no hydrogen of their own. A learned potential cooled each from a melt, at 10 K/ps from 1,900 to 700 K, at no pressure. 5 more of this film's cells were dropped for beginning to crystallise. r²SCAN relaxed the cells to zero pressure, though a cube keeps a shear stress of about 1 GPa, and aged them: it put a vacancy (neutral, and +2) or a proton at each O, or a hydride beside each metal atom, relaxed, undid that and relaxed again, and kept any form that was over 0.04 eV lower with no O–O or metal–metal bond. A wider search can still find lower ones. A sputtered or ALD film isn't made so, and its structure may differ.", "known_errors": "At 34 sites r²SCAN's search was repeated with twice the effort and another seed. Of their 50 lowest barriers, 37 stayed within 0.05 eV. The rest moved by a median of 24%, and three several-fold, mostly as the defect began in another form. At the full cutoff and with opposite finite differences, 12 hops' r²SCAN prefactors moved by 0.08 of a decade (root mean square; 20%), but the harmonic approximation itself wasn't tested. Converged again in cells eight times as large, in r²SCAN at the lower cutoff, 61 barriers moved by 0.10 eV (root mean square; 12% of their mean), and most where the defect rearranges the film widely. Nine more had saddles whose filled level lay over r²SCAN's conduction edge or within 0.3 eV of it, and at least four of those ionised. Even with their electrons kept at the defect, the nine fell by 25% on average (17% in HSE06 at those structures), and two by over 75%. At the same structures, 31 r²SCAN barriers differed in VASP by 0.05 eV (root mean square; 6%). Against the RPA at the same structures, 36 barriers of defects with H were on average 12% lower in r²SCAN, and 7 to 8% in HSE06 and DD-PBE0, while HISS's scattered by 12%. For 24 of bare vacancies, the root mean square difference was 5% in HSE06 and DD-PBE0, 10% in r²SCAN and 14% in HISS.", "lab_check": "We found no measured barrier or rate that is known to be this defect's, so these values are unchecked. Models of films' anneals and transistors' drift that were built on like calculations have missed their tests against measurements.", "cell": {"atoms": "In36 Zn36 O90", "side_Å": 12.76, "film's_density_g/cm³": 6.32}, "site": "cell 4, site 96, an O that was chosen beside its cell's widest void", "charges": [{"charge": "0", "start": {"hydrogen_is": "H₂", "hydrogen": [{"nearest_O_Å": 2.239, "other_H_Å": 0.753, "Bader_charge_e": 0.02}, {"nearest_O_Å": 2.316, "its_metals": "In at 2.41 Å (5 O)", "other_H_Å": 0.753, "Bader_charge_e": -0.04}]}, "search": "33 relaxations at neighbouring places, 27 NEBs and 34 saddles", "ionising": "It can give electrons to the conduction band, as it becomes two hydroxyls. In r²SCAN the lowest such way found has its top 1.50 eV over the start. That is only an upper bound, and has no rate, since the band lies well over its true edge at this k-point.", "hops": [{"hop": "from H₂ to one H on metal and a hydroxyl", "saddles_on_the_way": 1, "H_moves_Å": [1.29, 0.69], "film's_change": {"furthest_move": "Zn by 0.60 Å", "move_over_0.5_Å": "1 Zn", "bonds_broken": "1 Zn–O", "bonds_made": "1 Zn–O"}, "saddle": {"its_unstable_mode_moves_most": "H", "hydrogen": [{"nearest_O_Å": 1.396, "next_O_Å": 2.6, "between_those_O_Å": 2.97, "nearest_O's_metals": "In at 2.15 Å (5 O), In at 2.26 Å (6 O), In at 2.37 Å (6 O)", "its_metals": "In at 2.34 Å (5 O)", "other_H_Å": 0.884, "Bader_charge_e": 0.31}, {"nearest_O_Å": 2.28, "its_metals": "In at 2.06 Å (5 O)", "other_H_Å": 0.884, "Bader_charge_e": -0.34}], "atoms_within_3.5_Å_of_the_moving_H_xyz": "H 0.00 0.00 0.00; H -0.17 -0.30 0.81; O 0.27 0.42 -1.30; In 1.45 0.55 1.75; Zn 1.41 -1.99 -0.57; O -2.33 1.14 -0.06; O 2.52 -1.06 0.67; In -1.19 2.14 -1.48; O -0.30 -2.57 -1.23; In -0.86 -0.90 -2.58; O 2.09 2.19 0.42; Zn -2.97 -0.66 -0.34; O 0.07 2.05 2.37; O -2.39 -2.03 0.82; In 2.18 1.78 -1.65; O 0.84 -0.74 3.26", "imaginary_wavenumber_cm⁻¹": 588}, "end": {"hydrogen_is": "one H on metal and a hydroxyl", "hydrogen": [{"nearest_O_Å": 1.001, "next_O_Å": 2.63, "between_those_O_Å": 2.92, "nearest_O's_metals": "In at 2.19 Å (5 O), In at 2.31 Å (6 O), In at 2.50 Å (6 O)", "other_H_Å": 1.362, "Bader_charge_e": 0.55}, {"nearest_O_Å": 2.362, "its_metals": "In at 1.85 Å (5 O)", "other_H_Å": 1.362, "Bader_charge_e": -0.46}]}, "end_over_the_start_eV": {"r²SCAN": -0.06, "HSE06": -0.15, "DD-PBE0": -0.15, "HISS": -0.14, "HSE06, relaxed": -0.16}, "barrier_eV": {"r²SCAN": 0.27, "HSE06": 0.28, "DD-PBE0": 0.29, "HISS": 0.35, "HSE06, relaxed": 0.28}, "barrier's_range_across_methods": {"eV": 0.08, "percent_of_their_mean": 28}, "repeats": [{"method": "r²SCAN in VASP 6.6.1, with its usual PAW potentials (In_d, Ga_d, Zn, O and H), at 600 eV and at the same k-point and structures. Where a filled level lies within 0.5 eV of the conduction edge, the lower of a singlet and a triplet is taken. A charged cell's PBEsol start warns of BRMIX, as it begins from neutral atoms.", "barrier_eV": 0.27}], "zero-point_change_eV": -0.02, "rates": {"100 °C": {"prefactor_THz": 22.0, "log10_of_the_rate_per_second": {"r²SCAN": 9.7, "HSE06": 9.5, "DD-PBE0": 9.5, "HISS": 8.6, "HSE06, relaxed": 9.5}, "range_in_decades": 1.1, "H's_rate_over_D's": 2.1}, "250 °C": {"prefactor_THz": 15.0, "log10_of_the_rate_per_second": {"r²SCAN": 10.6, "HSE06": 10.4, "DD-PBE0": 10.4, "HISS": 9.8, "HSE06, relaxed": 10.4}, "range_in_decades": 0.8, "H's_rate_over_D's": 2.0}, "400 °C": {"prefactor_THz": 11.0, "log10_of_the_rate_per_second": {"r²SCAN": 11.0, "HSE06": 10.9, "DD-PBE0": 10.9, "HISS": 10.4, "HSE06, relaxed": 10.9}, "range_in_decades": 0.6, "H's_rate_over_D's": 1.9}}}, {"hop": "from H₂ to one H on metal and a hydroxyl", "saddles_on_the_way": 2, "H_moves_Å": [0.54, 2.52], "film's_change": {"furthest_move": "O by 0.43 Å"}, "saddle": {"its_unstable_mode_moves_most": "H", "hydrogen": [{"nearest_O_Å": 2.187, "its_metals": "Zn at 1.78 Å (4 O)", "other_H_Å": 0.987, "Bader_charge_e": -0.42}, {"nearest_O_Å": 1.214, "next_O_Å": 2.51, "between_those_O_Å": 2.94, "nearest_O's_metals": "Zn at 1.95 Å (4 O), Zn at 1.99 Å (4 O), In at 2.18 Å (5 O)", "other_H_Å": 0.987, "Bader_charge_e": 0.41}], "atoms_within_3.5_Å_of_the_moving_H_xyz": "H 0.00 0.00 0.00; H -0.76 0.22 -0.59; O 1.06 -0.34 0.48; Zn 0.18 -2.11 0.77; Zn -2.32 -0.56 -0.28; In 1.97 1.07 -0.90; O 0.50 2.44 -0.29; O -1.69 -1.67 1.24; Zn 2.01 -0.15 2.17; In 0.23 2.45 1.93; O -1.23 1.01 2.73; In -1.72 2.55 -0.93; O -2.04 -1.72 -1.91; O -3.13 1.20 -0.07; O 0.32 -3.39 -0.64", "imaginary_wavenumber_cm⁻¹": 644}, "end": {"hydrogen_is": "one H on metal and a hydroxyl", "hydrogen": [{"nearest_O_Å": 2.623, "its_metals": "In at 1.79 Å (5 O)", "other_H_Å": 2.857, "Bader_charge_e": -0.41}, {"nearest_O_Å": 0.972, "next_O_Å": 2.16, "between_those_O_Å": 3.04, "nearest_O's_metals": "Zn at 1.95 Å (4 O), Zn at 1.99 Å (4 O), In at 2.36 Å (5 O)", "other_H_Å": 2.857, "Bader_charge_e": 0.57}]}, "end_over_the_start_eV": {"r²SCAN": 0.26, "HSE06": 0.13, "DD-PBE0": 0.13, "HISS": 0.09, "HSE06, relaxed": 0.12}, "barrier_eV": {"r²SCAN": 0.6, "HSE06": 0.66, "DD-PBE0": 0.66, "HISS": 0.84, "HSE06, relaxed": 0.66}, "barrier's_range_across_methods": {"eV": 0.23, "percent_of_their_mean": 34}, "zero-point_change_eV": -0.08, "other_saddles_that_slow_it": [{"over_r²SCAN's_highest_eV": {"r²SCAN": -0.01, "HSE06": -0.1, "DD-PBE0": -0.11, "HISS": -0.2}, "imaginary_wavenumber_cm⁻¹": 69, "zero-point_change_eV": 0.04, "prefactor_THz": {"100 °C": 0.93, "250 °C": 1.1, "400 °C": 1.2}}], "rates": {"100 °C": {"prefactor_THz": 60.0, "log10_of_the_rate_per_second": {"r²SCAN": 4.0, "HSE06": 4.4, "DD-PBE0": 4.3, "HISS": 2.4, "HSE06, relaxed": 4.4}, "range_in_decades": 2.0, "H's_rate_over_D's": 0.9}, "250 °C": {"prefactor_THz": 27.0, "log10_of_the_rate_per_second": {"r²SCAN": 6.3, "HSE06": 6.6, "DD-PBE0": 6.6, "HISS": 5.3, "HSE06, relaxed": 6.6}, "range_in_decades": 1.3, "H's_rate_over_D's": 1.1}, "400 °C": {"prefactor_THz": 17.0, "log10_of_the_rate_per_second": {"r²SCAN": 7.6, "HSE06": 7.8, "DD-PBE0": 7.8, "HISS": 6.8, "HSE06, relaxed": 7.8}, "range_in_decades": 1.0, "H's_rate_over_D's": 1.1}}, "notes": ["Its rates, and H's over D's (in r²SCAN), count the other saddle given too, while the barrier and the prefactor beside them are those of r²SCAN's highest alone. A height over it is from single points at both saddles, as the search left them, with spin tested only at a narrow gap. Relaxed HSE06 takes HSE06's."]}, {"hop": "from H₂ to one H on metal and a hydroxyl", "saddles_on_the_way": 1, "H_moves_Å": [0.47, 1.13], "film's_change": {"furthest_move": "O by 0.80 Å", "move_over_0.5_Å": "2 O, 1 Zn and 1 In", "bonds_broken": "1 In–O and 2 Zn–O", "bonds_made": "1 In–O and 2 Zn–O"}, "saddle": {"its_unstable_mode_moves_most": "O", "hydrogen": [{"nearest_O_Å": 2.237, "its_metals": "In at 2.04 Å (5 O)", "other_H_Å": 0.918, "Bader_charge_e": -0.39}, {"nearest_O_Å": 1.32, "next_O_Å": 2.71, "between_those_O_Å": 3.04, "nearest_O's_metals": "Zn at 1.89 Å (4 O), Zn at 1.95 Å (4 O), Zn at 1.99 Å (4 O)", "other_H_Å": 0.918, "Bader_charge_e": 0.35}], "moving_O's_metals": "Zn at 1.89 Å (4 O), Zn at 1.95 Å (4 O), Zn at 1.99 Å (4 O)", "atoms_within_3.5_Å_of_the_moving_O_xyz": "O 0.00 0.00 0.00; H 1.08 0.76 0.07; Zn -1.00 1.07 -1.20; Zn -0.82 0.72 1.61; Zn 1.06 -1.59 -0.55; H 1.82 1.29 0.13; O 1.72 -0.74 -2.15; O -2.74 0.16 1.15; Zn -2.56 -1.55 0.22; O 2.01 -1.95 1.17; O -0.26 2.89 -0.93; O 0.11 -0.21 3.04; O -1.35 -2.47 1.50; Zn 1.98 -0.54 2.51; O -0.91 0.55 -3.10; O -1.28 2.53 1.82; O -2.55 -1.58 -1.75", "imaginary_wavenumber_cm⁻¹": 460}, "end": {"hydrogen_is": "one H on metal and a hydroxyl", "hydrogen": [{"nearest_O_Å": 2.268, "its_metals": "In at 1.80 Å (4 O)", "other_H_Å": 1.251, "Bader_charge_e": -0.46}, {"nearest_O_Å": 1.018, "next_O_Å": 2.65, "between_those_O_Å": 2.85, "nearest_O's_metals": "Zn at 1.93 Å (4 O), Zn at 2.01 Å (4 O), Zn at 2.08 Å (4 O)", "other_H_Å": 1.251, "Bader_charge_e": 0.53}]}, "end_over_the_start_eV": {"r²SCAN": 0.47, "HSE06": 0.44, "DD-PBE0": 0.45, "HISS": 0.59, "HSE06, relaxed": 0.43}, "barrier_eV": {"r²SCAN": 0.68, "HSE06": 0.73, "DD-PBE0": 0.74, "HISS": 0.91, "HSE06, relaxed": 0.74}, "barrier's_range_across_methods": {"eV": 0.23, "percent_of_their_mean": 31}, "zero-point_change_eV": -0.07, "rates": {"100 °C": {"prefactor_THz": 14.0, "log10_of_the_rate_per_second": {"r²SCAN": 4.0, "HSE06": 3.3, "DD-PBE0": 3.1, "HISS": 0.9, "HSE06, relaxed": 3.2}, "range_in_decades": 3.2, "H's_rate_over_D's": 2.3}, "250 °C": {"prefactor_THz": 6.7, "log10_of_the_rate_per_second": {"r²SCAN": 6.3, "HSE06": 5.8, "DD-PBE0": 5.7, "HISS": 4.1, "HSE06, relaxed": 5.7}, "range_in_decades": 2.3, "H's_rate_over_D's": 2.0}, "400 °C": {"prefactor_THz": 4.3, "log10_of_the_rate_per_second": {"r²SCAN": 7.6, "HSE06": 7.1, "DD-PBE0": 7.1, "HISS": 5.8, "HSE06, relaxed": 7.1}, "range_in_decades": 1.8, "H's_rate_over_D's": 1.8}}}]}], "note_on_the_runs": "A run of rough relaxations has up to four, with the time of all and the steps of the longest.", "run_times": ["rough r²SCAN relaxations of a search, in our DFT code, 9 runs (164 atoms): 165 to 547 s each on 8 vCPUs (AMD EPYC).", "rough r²SCAN bands, with their saddles and descents, in our DFT code, 27 runs (164 atoms): 305 to 3,092 s each on 8 vCPUs (AMD EPYC).", "r²SCAN saddle search and single point, in our DFT code, 4 runs (164 atoms): 257 to 610 s each on 8 vCPUs (AMD EPYC).", "single points in HSE06, DD-PBE0, HISS, with the search for lower states, in our DFT code, 6 runs (164 atoms): 36 to 50 s each on one H200.", "HSE06 saddle search and single point, in our DFT code, 3 runs (164 atoms): 27 to 31 s each on one H200.", "r²SCAN relaxation and single point, in our DFT code, 3 runs (164 atoms): 208 to 304 s each on 8 vCPUs (AMD EPYC).", "HSE06 relaxation and single point, in our DFT code, 3 runs (164 atoms): 22 to 29 s each on one H200.", "the whole cell's rough r²SCAN force constants, by finite differences, in our DFT code, 4 runs (164 atoms): 161 to 200 s each on one H200.", "the whole cell's rough r²SCAN force constants, by finite differences, in our DFT code (164 atoms): 208 s on one H100.", "single points in r²SCAN, HSE06, DD-PBE0, HISS, with the search for lower states, in our DFT code, 2 runs (164 atoms): 45 to 58 s each on one H100."]}